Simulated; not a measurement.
{"formula": "SrIn4Se7", "space_group": "Pmn2_1", "property": "effective masses", "method": {"name": "r²SCAN+rVV10 without spin–orbit coupling or phonons, as the bare bands' conductivity masses, averaged over each edge's carriers at 300 K", "program": "The DFT code and BoltzTraP2 26.3.1", "known_error": "In our tests against HSE06 with spin–orbit coupling, r²SCAN's mean masses were 8% off for the electrons of 12 semiconductors and 13% off for the holes of nine, which were mostly too light."}, "notes": ["A carrier's mass is the harmonic mean over directions.", "The distance to the next band is the least at one k-point, among the states within 0.1 eV of the edge.", "Spin–orbit coupling on its heavy atoms can change the masses markedly.", "Spin–orbit coupling splits a degenerate valence top, and can make the holes' density-of-states mass lighter.", "Coordinates of k are in the reciprocal axes of the conventional cell.", "The remaining notes are on the crystal's structure and ground state.", "The gap in r²SCAN+rVV10 is typically 20 to 30% too narrow, by our tests."], "structure": {"cell": {"a": 16.389, "b": 6.832, "c": 6.509}, "sites": [["Sr", "2a", 0, 0.0889, 0], ["In", "4b", 0.1202, 0.65, 0.2747], ["In", "4b", 0.2501, 0.1706, 0.2809], ["Se", "2a", 0, 0.854, 0.4141], ["Se", "4b", 0.1072, 0.2887, 0.3776], ["Se", "4b", 0.1082, 0.7083, 0.8816], ["Se", "4b", 0.2368, 0.2042, 0.8764]], "relaxed_in": "r²SCAN+rVV10", "starting_structure": "a guess, made by putting other elements into a known structure and scaling its cell"}, "values": {"electron_mass_mₑ": 0.21, "electron_masses_by_direction_mₑ": {"along a": 0.18, "along b": 0.22, "along c": 0.24}, "electron_density_of_states_mass_mₑ": 0.2, "effective_density_of_conduction_states_at_300_K_per_cm3": 2.2e+18, "conduction_bottom_at": "Γ", "distance_to_the_next_conduction_band_eV": 0.45, "hole_mass_mₑ": 1.3, "hole_masses_by_direction_mₑ": {"along b": 0.68, "along c": 1.4, "along a": 6.4}, "hole_density_of_states_mass_mₑ": 2.2, "effective_density_of_valence_states_at_300_K_per_cm3": 8.1e+19, "valence_top_at": "zone-boundary point k = (0.5, 0, 0)", "distance_to_the_next_valence_band_eV": 0.0}, "ground_state": {"method": "r²SCAN+rVV10", "program": "dft", "energy_above_hull_meV_per_atom": 67, "magnetic_order": "none"}, "notes_on_the_results": {"notes": ["Two bands meet at the valence top, to within 5 meV."]}, "run_times": {"this_property": ["r²SCAN+rVV10 single point with band energies, 6 runs (24 atoms, 18 k-points): from 18 s (bands at 24 k-points) to 6.6 min (bands at 244 k-points) on 16 vCPUs, summing to 17 min.", "r²SCAN+rVV10 single point with band energies (24 atoms, 18 k-points, bands at 1 k-point): 72 s on 4 vCPUs (Intel Xeon).", "BoltzTraP2, band interpolation and Boltzmann transport (24 atoms, 7 bands, 565 irreducible k-points): 10 s on 4 vCPUs (AMD EPYC).", "Together these used 4.6 vCPU-hours."]}}